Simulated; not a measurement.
{"title": "Ordered monolayers of R–NH₂ (R = butyl) on bare rutile GeO₂(110)", "method": "Plane-wave PAW DFT in VASP 6.6.1, at 0 K with no vibrations. rev-vdW-DF2 relaxed the structures, and r²SCAN+rVV10, optB88-vdW and BEEF-vdW are single points on those. The three vdW-DFs use VASP's recommended PAW datasets at 500 eV, and r²SCAN+rVV10 harder ones at 600 eV. The single points have real-space projectors, a dipole correction and on a metal a finer mesh of k-points than the relaxations. Smearing is Gaussian, of 0.15 eV on a metal and otherwise 0.03, and energies are extrapolated to none. At each density, rigid molecules with extended chains were packed from random starts, the learned potential PET-MAD-S with D3 relaxed and varied the best of those, and DFT relaxed the lowest few. The free molecule is the lowest of up to four conformers, with its chain extended. A second search on the potential began from the lowest arrangements of the heads and their protons that it had found with ethyl tails.", "known_errors": "This kind of calculation missed our marks against measured monolayers, each of which was compared at its measured density, or else at the one with the lowest energy per molecule. For 33 layers the change of work function was off by 0.5 to 0.6 eV (69 to 87%, by the functional), mostly too negative, which is about as poor as guessing one value. Only 8 of those were measured from a clean face, and there rev-vdW-DF2 was off by 0.4 eV (56%). The tilts of 22 were off by 23° (109%), mostly too large. The thicknesses of 13 were off by 18%, and the densities of 18 by 19%, both mostly too small. The energies are unchecked. A second, harder search of 55 random layers found a packing over 0.1 eV lower for 3 of them, by up to 0.3 eV (16%). It moved their changes of work function, which depend strongly on the packing, by about 0.14 eV (12%) on average, and by up to 1.6 eV. Finer k-points moved 16 layers' energies by at most 0.02 eV (0.3% on average). The layer is a perfect crystal with at most three molecules in its cell, on a flat face. So small a cell can space the heads unevenly, which overstates a layer's crowding. A real layer has disordered chains, domains and pinholes, and may rebuild the face, as thiolates do on Cu, Ag and Au by binding adatoms. The search started from the stated form of the head, with acidic protons free to move, so another form may be lower. No barrier to forming the layer, or to its falling apart, was calculated. The energies leave out the entropy that a gas loses on binding, and any solvent, so they don't by themselves say which density forms. ", "face": {"name": "bare rutile GeO₂(110)", "made": "The slab was cut from the bulk crystal, with 4 trilayers, of which the lowest 2 are held. Its back is bare and relaxed. It keeps the lattice constants of r²SCAN+rVV10, and was relaxed again in each layer's own cell.", "caveat": "Binding on this face changes with the number of layers. On the bare slab, split water is bound about 0.1 eV (7%) more weakly than with five or six."}, "molecule": {"formula": "C₄H₁₁N", "smiles": "NCCCC", "R": "butyl"}, "equation": "R–NH₂ → RNH₂*", "notation": "* marks what is on the face, and a negative energy is downhill from the clean face and the gas. A tilt is from the face's normal, and the thickness runs from the clean face's highest atom to each molecule's highest, both other than H, and is averaged over the cell's molecules. The change of work function is that of the vacuum level over the face, against that under the slab. It leaves out band bending.", "layers": [{"molecules_per_nm²": 4.2, "area_per_molecule_Å²": 23.8, "molecules_in_the_cell": 3, "k_points": "3×2", "energy_of_the_equation_per_molecule_eV": {"rev-vdW-DF2": -1.67, "r²SCAN+rVV10": -1.81, "optB88-vdW": -1.86, "BEEF-vdW": -1.33}, "energy_per_area_in_rev-vdW-DF2_eV_per_nm²": -7.0, "change_of_work_function_eV": {"rev-vdW-DF2": -2.89, "r²SCAN+rVV10": -2.95, "optB88-vdW": -2.89, "BEEF-vdW": -2.88}, "tilt_of_each_tail_degrees": [33, 51, 54], "thickness_Å": 4.8, "gauche_bonds_within_the_cell's_tails": 1, "each_molecule's_bonds_to_the_face_Å": ["N–Ge 2.09", "none", "N–Ge 2.05"], "packings_relaxed_with_the_potential": 234, "DFT's_other_packings_above_it_eV_per_molecule": [0.01, 0.02, 0.03], "notes_on_the_results": {"doubts": ["Not every molecule has a bond to the face, going by distances."]}}, {"molecules_per_nm²": 3.74, "area_per_molecule_Å²": 26.8, "molecules_in_the_cell": 2, "k_points": "2×3", "energy_of_the_equation_per_molecule_eV": {"rev-vdW-DF2": -1.8, "r²SCAN+rVV10": -2.01, "optB88-vdW": -1.98, "BEEF-vdW": -1.31}, "energy_per_area_in_rev-vdW-DF2_eV_per_nm²": -6.7, "change_of_work_function_eV": {"rev-vdW-DF2": -3.24, "r²SCAN+rVV10": -3.32, "optB88-vdW": -3.25, "BEEF-vdW": -3.24}, "tilt_of_each_tail_degrees": [62, 38], "thickness_Å": 4.2, "gauche_bonds_within_the_cell's_tails": 0, "each_molecule's_bonds_to_the_face_Å": ["N–Ge 2.17", "N–Ge 2.08"], "packings_relaxed_with_the_potential": 236, "DFT's_other_packings_above_it_eV_per_molecule": [0.03, 0.05]}, {"molecules_per_nm²": 2.8, "area_per_molecule_Å²": 35.7, "molecules_in_the_cell": 1, "k_points": "3×3", "energy_of_the_equation_per_molecule_eV": {"rev-vdW-DF2": -2.1, "r²SCAN+rVV10": -2.33, "optB88-vdW": -2.29, "BEEF-vdW": -1.58}, "energy_per_area_in_rev-vdW-DF2_eV_per_nm²": -5.9, "change_of_work_function_eV": {"rev-vdW-DF2": -2.81, "r²SCAN+rVV10": -2.87, "optB88-vdW": -2.81, "BEEF-vdW": -2.79}, "tilt_of_each_tail_degrees": [67], "thickness_Å": 3.1, "gauche_bonds_within_the_cell's_tails": 0, "each_molecule's_bonds_to_the_face_Å": ["N–Ge 2.08"], "packings_relaxed_with_the_potential": 201, "DFT's_other_packings_above_it_eV_per_molecule": [0.08, 0.1]}], "between_the_densities": {"molecules_per_nm²_with_the_lowest_energy_per_molecule": {"rev-vdW-DF2": 2.8, "r²SCAN+rVV10": 2.8, "optB88-vdW": 2.8, "BEEF-vdW": 2.8}, "one_density_is_within_0.05_eV_of_the_lowest_in_every_method": true, "energy_of_each_added_molecule_eV": {"from 2.80 to 3.74 per nm²": {"rev-vdW-DF2": -0.9, "r²SCAN+rVV10": -1.1, "optB88-vdW": -1.1, "BEEF-vdW": -0.5}, "from 3.74 to 4.20 per nm²": {"rev-vdW-DF2": -0.7, "r²SCAN+rVV10": -0.3, "optB88-vdW": -0.8, "BEEF-vdW": -1.5}}, "note": "An added molecule's energy is a small difference between two layers, which magnifies their errors several times."}, "structure_of_one_layer": {"molecules_per_nm²": 3.74, "cell_Å": [[6.976, 5.041, 0.0], [-3.643, 5.041, 0.0], [0.0, 0.0, 36.0]], "atoms_Å": ["O 5.15 7.56 1.00 held", "Ge 6.97 5.04 2.46 held", "Ge -0.66 3.36 2.07 held", "O 0.48 1.78 2.16 held", "O -1.81 4.94 2.16 held", "O 5.15 7.56 3.44 held", "O 6.97 5.04 4.26 held", "Ge 5.15 7.56 5.28 held", "Ge 1.16 0.84 5.51 held", "O -1.38 4.35 5.39 held", "O 0.05 2.37 5.39 held", "O 6.97 5.04 6.68 held", "O 5.17 7.58 7.30", "Ge 6.97 5.05 8.68", "Ge -0.66 3.37 8.55", "O 0.45 1.82 8.58", "O -1.78 4.91 8.60", "O 5.14 7.55 9.78", "O 6.95 5.06 10.56", "Ge 5.12 7.56 11.70", "Ge 1.15 0.85 11.86", "O -1.38 4.33 11.79", "O 0.04 2.42 11.84", "O 6.95 5.07 13.04", "O 0.50 4.20 1.00 held", "Ge 2.32 1.68 2.46 held", "Ge 1.67 5.04 2.07 held", "O 2.81 3.46 2.16 held", "O 0.52 6.62 2.16 held", "O 0.50 4.20 3.44 held", "O 2.32 1.68 4.26 held", "Ge 0.50 4.20 5.28 held", "Ge 3.49 2.52 5.51 held", "O 0.95 6.03 5.39 held", "O 2.38 4.05 5.39 held", "O 2.32 1.68 6.68 held", "O 0.48 4.19 7.30", "Ge 2.32 1.69 8.67", "Ge 1.64 5.03 8.45", "O 2.77 3.51 8.56", "O 0.55 6.58 8.58", "O 0.52 4.21 9.79", "O 2.31 1.72 10.55", "Ge 0.50 4.23 11.72", "Ge 3.49 2.54 11.87", "O 1.00 6.05 11.73", "O 2.38 4.13 11.84", "O 2.35 1.65 13.02", "O 2.83 5.88 1.00 held", "Ge 4.65 3.36 2.46 held", "Ge 3.99 6.72 2.07 held", "O 5.13 5.14 2.16 held", "O 2.85 8.31 2.16 held", "O 2.83 5.88 3.44 held", "O 4.65 3.36 4.26 held", "Ge 2.83 5.88 5.28 held", "Ge 5.81 4.20 5.51 held", "O 3.28 7.71 5.39 held", "O 4.70 5.73 5.39 held", "O 4.65 3.36 6.68 held", "O 2.82 5.89 7.26", "Ge 4.64 3.37 8.66", "Ge 4.01 6.74 8.44", "O 5.10 5.19 8.56", "O 2.88 8.26 8.58", "O 2.83 5.87 9.65", "O 4.63 3.39 10.53", "Ge 2.82 5.89 11.43", "Ge 5.79 4.20 11.88", "O 3.25 7.66 11.75", "O 4.63 5.74 11.75", "O 4.65 3.36 13.04", "N 0.54 4.59 13.85", "C 0.76 3.54 14.89", "C 2.17 3.57 15.47", "C 2.45 2.29 16.27", "C 3.93 2.13 16.62", "H 1.29 5.29 13.91", "H -0.32 5.17 13.96", "H 0.63 2.56 14.41", "H 0.01 3.66 15.69", "H 2.89 3.63 14.64", "H 2.31 4.46 16.11", "H 2.13 1.44 15.65", "H 1.83 2.27 17.19", "H 4.54 2.18 15.70", "H 4.28 2.93 17.30", "H 4.12 1.17 17.12", "N -1.86 2.34 13.77", "C -3.04 1.87 14.54", "C -2.69 1.73 16.03", "C -1.61 0.68 16.30", "C -1.32 0.50 17.79", "H -1.09 1.65 13.87", "H -1.56 3.24 14.15", "H -3.31 0.88 14.14", "H -3.86 2.58 14.38", "H -2.38 2.71 16.43", "H -3.61 1.46 16.57", "H -0.67 0.95 15.79", "H -1.92 -0.28 15.85", "H -0.97 1.44 18.25", "H -2.23 0.19 18.34", "H -0.55 -0.27 17.96"]}, "run_times": ["rev-vdW-DF2 relaxation of a molecule in VASP, with the learned potential PET-MAD-S choosing the steps, 2 runs (16 atoms): 189 to 276 s each on 32 vCPUs (AMD EPYC).", "single points of a molecule in VASP, in rev-vdW-DF2, optB88-vdW, BEEF-vdW (16 atoms): 224 s on 32 vCPUs (AMD EPYC).", "single points of a molecule in VASP, in r²SCAN+rVV10 (16 atoms): 197 s on 32 vCPUs (Intel Xeon).", "search over packings with the learned potential PET-MAD-S and D3, 12 runs (92 to 144 atoms): 357 to 1,224 s each on 32 vCPUs (AMD EPYC, Intel Xeon).", "rev-vdW-DF2 relaxation in VASP, with the learned potential PET-MAD-S choosing the steps, 17 runs (64 to 144 atoms): 239 to 1,586 s each on 32 vCPUs (AMD EPYC, Intel Xeon).", "single points in VASP, in rev-vdW-DF2, optB88-vdW, BEEF-vdW, 5 runs (64 to 144 atoms): 449 to 3,677 s each on 32 vCPUs (AMD EPYC).", "single points in VASP, in r²SCAN+rVV10, 6 runs (48 to 144 atoms): 752 to 2,052 s each on 32 vCPUs (AMD EPYC, Intel Xeon).", "single points in VASP, in rev-vdW-DF2, with spin, 3 runs (64 to 144 atoms): 404 to 1,048 s each on 32 vCPUs (Intel Xeon).", "search over packings with the learned potential PET-MAD-S and D3, 6 runs (58 to 64 atoms): 200 to 441 s each on 16 vCPUs (AMD EPYC, Intel Xeon).", "rev-vdW-DF2 relaxation in VASP, with the learned potential PET-MAD-S choosing the steps, 3 runs (48 atoms): 387 to 671 s each on 16 vCPUs (AMD EPYC).", "single points in VASP, in rev-vdW-DF2, optB88-vdW, BEEF-vdW (48 atoms): 1,382 s on 16 vCPUs (AMD EPYC)."]}